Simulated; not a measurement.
{"series": "O replaced by 2 Cl (3 for each (1×1) cell), on bare (-111) faces of the class: oxide", "what_changes": "the material, and with it the slab's cell and thickness", "about": "These values are gathered from the members' own records, and the series may have further members that aren't given here. A pair of members is compared in the methods that have both. The methods disagree on it if two put it in opposite orders, each by more than any stated margin, and it's otherwise too close to tell if one is within that margin. Signs are counted likewise. A percentage is null where the mean size is within the margin. Agreement between methods doesn't show that they're right.", "quantities": [{"quantity": "the mean energy of O(surface) + 2 HCl(g) → 2 Cl(surface) + H₂O(g), in eV", "methods_and_checks": ["r²SCAN+rVV10, on the lowest structures that a search on learned potentials and DFT's relaxations found. A mean or a change counts from the starting surface. RPBE, rev-vdW-DF2 and HSE06 are single points on the r²SCAN+rVV10 structures and lattice, and of those only rev-vdW-DF2 has dispersion. The cell keeps the untreated lattice, so a modified layer can be strained. Energies have no zero-point, thermal or spin–orbit terms, and none is a barrier. These values haven't been checked against measurements."], "members": [{"member": "bare monoclinic HfO₂(-111), at 6.9 per nm²", "note": "Back bonds broken in the cell, besides those of the atoms that were exchanged: 3. Added atoms that lie beneath a neighbour: 5. Atoms other than H, N, O, S and halogens that lie over 1.2 Å from the starting places that they best match: 2 Hf (up to 5.7 Å; 2 lifted by over 1.5 Å, and at most 4.1).", "r²SCAN+rVV10": -0.81, "RPBE": -0.23, "rev-vdW-DF2": -0.67, "HSE06": -0.59}, {"member": "bare monoclinic ZrO₂(-111), at 6.8 per nm²", "note": "Back bonds broken in the cell, besides those of the atoms that were exchanged: 3. Added atoms that lie beneath a neighbour: 5. Atoms other than H, N, O, S and halogens that lie over 1.2 Å from the starting places that they best match: 2 Zr (up to 5.8 Å; 2 lifted by over 1.5 Å, and at most 4.1).", "r²SCAN+rVV10": -0.88, "RPBE": -0.31, "rev-vdW-DF2": -0.74, "HSE06": -0.66}], "agreement": {"margin": 0.03, "all methods": {"on_each_member's_sign": {"agree": 2, "disagree": 0}, "on_each_pair's_order": {"agree": 1, "disagree": 0}}, "RPBE against r²SCAN+rVV10": {"on_each_member's_sign": {"agree": 2, "disagree": 0}, "on_each_pair's_order": {"agree": 1, "disagree": 0}, "mean_difference": 0.575, "mean_absolute_difference_as_percent_of_the_mean_size": 68.0, "mean_absolute_difference_in_changes_between_members_as_percent_of_their_mean_size": 14.3}, "rev-vdW-DF2 against r²SCAN+rVV10": {"on_each_member's_sign": {"agree": 2, "disagree": 0}, "on_each_pair's_order": {"agree": 1, "disagree": 0}, "mean_difference": 0.14, "mean_absolute_difference_as_percent_of_the_mean_size": 16.6, "mean_absolute_difference_in_changes_between_members_as_percent_of_their_mean_size": 0.0}, "HSE06 against r²SCAN+rVV10": {"on_each_member's_sign": {"agree": 2, "disagree": 0}, "on_each_pair's_order": {"agree": 1, "disagree": 0}, "mean_difference": 0.22, "mean_absolute_difference_as_percent_of_the_mean_size": 26.0, "mean_absolute_difference_in_changes_between_members_as_percent_of_their_mean_size": 0.0}}}, {"quantity": "the rise of the vacuum level over the slab's inside, in eV", "methods_and_checks": ["r²SCAN+rVV10, on the lowest structures that a search on learned potentials and DFT's relaxations found. A mean or a change counts from the starting surface. RPBE, rev-vdW-DF2 and HSE06 are single points on the r²SCAN+rVV10 structures and lattice, and of those only rev-vdW-DF2 has dispersion. The cell keeps the untreated lattice, so a modified layer can be strained. Energies have no zero-point, thermal or spin–orbit terms, and none is a barrier. These values haven't been checked against measurements. A rebuilt layer's shift of levels depends on the structure that its search ended in, which all the methods share. In 76 such layers a second search moved it by a mean 22% (0.24 eV) in r²SCAN+rVV10, and by up to 2 eV, with a change of sign. It moved 78 plain overlayers' shifts by a mean 4%, and seven of those by 0.05 to 0.5 eV."], "members": [{"member": "bare monoclinic HfO₂(-111), at 6.9 per nm²", "r²SCAN+rVV10": 1.46, "RPBE": 1.5, "rev-vdW-DF2": 1.32, "HSE06": 1.55}, {"member": "bare monoclinic ZrO₂(-111), at 6.8 per nm²", "r²SCAN+rVV10": 1.54, "RPBE": 1.56, "rev-vdW-DF2": 1.39, "HSE06": 1.6}], "agreement": {"margin": 0.03, "all methods": {"on_each_member's_sign": {"agree": 2, "disagree": 0}, "on_each_pair's_order": {"agree": 1, "disagree": 0}}, "RPBE against r²SCAN+rVV10": {"on_each_member's_sign": {"agree": 2, "disagree": 0}, "on_each_pair's_order": {"agree": 1, "disagree": 0}, "mean_difference": 0.03, "mean_absolute_difference_as_percent_of_the_mean_size": 2.0, "mean_absolute_difference_in_changes_between_members_as_percent_of_their_mean_size": 25.0}, "rev-vdW-DF2 against r²SCAN+rVV10": {"on_each_member's_sign": {"agree": 2, "disagree": 0}, "on_each_pair's_order": {"agree": 1, "disagree": 0}, "mean_difference": -0.145, "mean_absolute_difference_as_percent_of_the_mean_size": 9.7, "mean_absolute_difference_in_changes_between_members_as_percent_of_their_mean_size": 12.5}, "HSE06 against r²SCAN+rVV10": {"on_each_member's_sign": {"agree": 2, "disagree": 0}, "on_each_pair's_order": {"agree": 1, "disagree": 0}, "mean_difference": 0.075, "mean_absolute_difference_as_percent_of_the_mean_size": 5.0, "mean_absolute_difference_in_changes_between_members_as_percent_of_their_mean_size": 37.5}}}]}